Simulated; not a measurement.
{"material": "Fm-3m ZrN(100) on P2₁3 RuSi(100)", "family": "metals on semiconductors and insulators", "design": {"substrate": "RuSi", "film": "ZrN", "fit": 1}, "method": "One abrupt interface between two stoichiometric slabs in vacuum, at 0 K, with the film strained to the substrate. Indices are on the axes of each space group's standard setting. Each crystal was relaxed beforehand in r²SCAN+rVV10 in VASP. The learned potential PET-MAD ranked its faces and endings, and with D3 chose the arrangement, and but for magnetic metals and some other magnets set the film's thinning and inner displacements and each slab's far face, which DFT holds as they are. r²SCAN+rVV10 in our DFT code (PAW, 480 eV, dipole correction) relaxed up to 6 Å on each side of the interface, and the same atoms of each slab alone, for up to three pairs of endings. The values are those of the pair with the highest work of separation less the cost of its two cuts, which is the potential's less what the bare slabs gain in DFT. Band edges are those of the unstrained bulk crystals in HSE06, plus any spin–orbit shift from r²SCAN in VASP, lined up by the atoms' potentials in each slab's middle, and followed to the interface along any field there.", "check_against_measurements": {"summary": "The barriers were compared with published measurements on 249 pairs, whatever face was measured and with a pair's two barriers related by its measured gap, and were 0.45 eV off for electrons and 0.53 for holes (root mean square), with the largest misses on wide gaps. Their differences between two substrates under one metal beat predicting none, though for electrons only narrowly without the gaps of over 5 eV, but those between two metals on one substrate didn't: they were 0.44 eV off against 0.38, though 70% of those measured at 0.2 eV or more had the right sign. The works were compared with those of 62 pairs, mostly from liquid drops on ceramics or glass and then raised by 28% (the median by which the solid metals' calculated surface energies exceed their liquids' measured surface tensions), and were 0.76 J/m² too high on average, most of all on nitrides, SiC and diamond, and their differences were worse than predicting none (1.04 against 0.54 J/m²). The dipole is unchecked. Where two metals' barriers were calculated to differ by 0.65 eV or more, the measured difference was typically a third of that, so a ranking of metals is the calculation's, and may not hold in real contacts. The 25 electron barriers that were calculated at 0.6 eV or less, with 1.5 eV or more for holes, were 0.5 eV too low on average. About a fifth of the library was added after this comparison: most of its magnets, ordered alloys and semimetals, every crystal of over 24 atoms, and those with Pr, Nd or a noble gas. Eleven electron barriers with those metals, seven of them Cr's, were then 0.77 eV off, or 0.43 without Cr on BN, which was 2.2 eV too low. Three more were stopped unfinished.", "properties": {"electron barrier": {"bar": "missed, with an error in a change of substrate of 0.63 eV, against a bar of 0.40 and 1.31 for predicting no change", "least_change_taken_as_resolved": "0.65 eV"}, "hole barrier": {"bar": "missed, with an error in a change of substrate of 0.80 eV, against a bar of 0.40 and 1.71 for predicting no change", "least_change_taken_as_resolved": "0.8 eV"}}, "failed": {"a barrier's change between two metals on one substrate": "an error of 0.44 eV, against a bar of 0.40 and 0.38 for predicting no change", "work of separation": "an error in a change of 1.04 J/m², against a bar of 0.45 and 0.54 for predicting no change"}}, "known_limit": "Against measurements of liquid metals on crystals with a gap, this method's works of separation did worse than predicting no change. They are those of ideal, clean faces, and can be many times the measured ones, above all on diamond, SiC and nitrides.", "warnings": ["Nothing tests how far the two crystals would react in time, or whether this interface could be grown. Other faces, endings or oxygen contents can give very different values."], "caution": "Some of these results are doubtful; see the notes after them.", "substrate": {"formula": "RuSi", "space_group": "P2_13", "lattice_lengths_A": [4.701, 4.701, 4.701], "face": "(100)", "cells_in_the_ending": 1, "outer_planes_before_relaxing": "RuSi, RuSi at 1.1 Å, RuSi at 2.4 Å", "on_the_relaxed_bare_face": "each element's outermost atom lies at a depth of 0.0 Å for Ru and 0.0 Å for Si", "hse06_gap_eV": 0.7, "r2scan_rvv10_gap_without_spin_orbit_coupling_eV": 0.3, "spin_orbit_coupling_included": true, "bare_ionisation_energy_eV": 4.97, "bare_electron_affinity_eV": 4.27}, "film": {"formula": "ZrN", "space_group": "Fm-3m", "lattice_lengths_A": [4.58, 4.58, 4.58], "face": "(100)", "cells_in_the_ending": 1, "outer_planes_before_relaxing": "ZrN, ZrN at 2.3 Å", "on_the_relaxed_bare_face": "each element's outermost atom lies at a depth of 0.0 Å for N and 0.1 Å for Zr", "note": "The lattice lengths are the unstrained crystal's, and the bare levels the strained film's.", "bare_work_function_eV": 2.16}, "fit": "2 cells of ZrN(100) on 1 of RuSi(100), with [010] along [010], in 22.1 Å² and 64 atoms; the film is strained by +2.6% and +2.6% in the plane and −0.7% along its normal", "values": {"electron_barrier_eV": 0.44, "hole_barrier_eV": 0.26, "work_of_separation_J_per_m2": 3.49, "shortest_distance_across_A": 2.11, "interface_dipole_eV": -2.55}, "standard_errors": {"electron_barrier_eV": 0.2, "hole_barrier_eV": 0.2, "interface_dipole_eV": 0.2}, "definitions": {"electron_barrier_eV": "The substrate's conduction edge less the Fermi level.", "hole_barrier_eV": "The Fermi level less the substrate's valence edge.", "work_of_separation_J_per_m2": "The energy to part the interface into two relaxed slabs, with the film still strained.", "shortest_distance_across_A": "The shortest distance between an atom of the substrate and one of the film.", "interface_dipole_eV": "How far joining raises the film's levels against the substrate's, from where a common vacuum level puts them.", "standard_errors": "Rough allowances for tied endings, a field in a slab, charge in r²SCAN's bands or a semimetal's gap on the k-mesh. They aren't statistical, and leave out the method's own error."}, "search": ["the learned potential PET-MAD, with D3's dispersion, relaxed 32 placings, and has a work of separation of 3.42 J/m² for this one", "RuSi ends, before relaxing and in one cell of its face, in RuSi, RuSi at 1.1 Å, RuSi at 2.4 Å", "ZrN ends, before relaxing and in one cell of its face, in ZrN, ZrN at 2.3 Å"], "other_endings": [], "bonding": "shortest distance across 2.11 Å (N–Ru, the film's atom first); contacts within 1.17 times their covalent radii and 0.7 Å of both atoms' shortest: N–Ru 4.5 per nm² at 2.11 Å, Zr–Si 9.0 per nm² at 2.75–2.94 Å, Zr–Ru 4.5 per nm² at 3.35 Å", "structure": {"cell_A": [[4.701, 0.0, 0.0], [0.0, 4.701, 0.0], [0.0, 0.0, 50.4]], "symbols": "Ru Si Si Ru Ru Si Si Ru Ru Si Si Ru Ru Si Si Ru Ru Si Si Ru Ru Si Si Ru Ru Si Si Ru Ru Si Si Ru Ru Si Si Ru Ru Si Si Ru Zr N Zr N Zr N Zr N Zr N Zr N Zr N Zr N Zr N Zr N Zr N Zr N", "substrate_atoms": 40, "positions_from_the_learned_potential_A": [[0.49, 2.01, 7.44], [2.88, 2.8, 7.47], [0.42, 4.34, 8.16], [2.85, 0.48, 8.32], [1.84, 2.91, 9.65], [4.28, 1.94, 9.66], [1.95, 0.43, 10.53], [4.15, 4.15, 10.67], [0.55, 1.79, 11.89], [2.77, 2.77, 12.04], [0.41, 4.29, 12.86], [2.92, 0.56, 13.01], [1.79, 2.92, 14.24], [4.29, 1.94, 14.39], [1.94, 0.41, 15.21], [4.14, 4.14, 15.37], [0.56, 1.79, 16.59], [2.76, 2.76, 16.74], [0.41, 4.29, 17.56], [2.92, 0.56, 17.72], [1.79, 2.92, 18.94], [4.29, 1.94, 19.09], [1.94, 0.41, 19.91], [4.14, 4.14, 20.07], [0.56, 1.79, 21.29], [2.76, 2.76, 21.44], [0.41, 4.29, 22.26], [2.92, 0.56, 22.42], [1.79, 2.92, 23.64], [4.29, 1.94, 23.79], [1.93, 0.42, 24.6], [4.14, 4.14, 24.76], [0.57, 1.78, 25.98], [2.75, 2.78, 26.13], [0.38, 4.26, 26.96], [2.91, 0.58, 27.07], [1.76, 2.89, 28.34], [4.22, 1.96, 28.56], [1.67, 0.56, 29.07], [4.03, 4.3, 29.53], [3.85, 4.03, 42.79], [1.5, 4.03, 42.96], [3.85, 1.68, 40.62], [3.85, 4.02, 40.66], [3.85, 4.03, 38.36], [1.5, 4.03, 38.36], [3.85, 1.68, 36.09], [3.85, 4.03, 36.09], [3.85, 4.03, 33.83], [3.85, 1.67, 33.73], [3.8, 1.7, 31.43], [3.86, 4.0, 31.63], [1.5, 1.68, 42.79], [3.85, 1.67, 42.96], [1.5, 4.03, 40.62], [1.5, 1.67, 40.66], [1.5, 1.68, 38.36], [3.85, 1.68, 38.36], [1.5, 4.03, 36.09], [1.5, 1.68, 36.09], [1.5, 1.67, 33.83], [1.5, 4.03, 33.75], [1.5, 3.97, 31.48], [1.5, 1.73, 31.68]], "relaxed_positions_A": [[0.49, 2.01, 7.44], [2.88, 2.8, 7.47], [0.42, 4.34, 8.16], [2.85, 0.48, 8.32], [1.84, 2.91, 9.65], [4.28, 1.94, 9.66], [1.95, 0.43, 10.53], [4.15, 4.15, 10.67], [0.55, 1.79, 11.89], [2.77, 2.77, 12.04], [0.41, 4.29, 12.86], [2.92, 0.56, 13.01], [1.79, 2.92, 14.24], [4.29, 1.94, 14.39], [1.94, 0.41, 15.21], [4.14, 4.14, 15.37], [0.56, 1.79, 16.59], [2.76, 2.76, 16.74], [0.41, 4.29, 17.56], [2.92, 0.56, 17.72], [1.79, 2.92, 18.94], [4.29, 1.94, 19.09], [1.94, 0.41, 19.91], [4.14, 4.14, 20.07], [0.56, 1.79, 21.29], [2.76, 2.76, 21.44], [0.41, 4.29, 22.26], [2.92, 0.56, 22.42], [1.79, 2.92, 23.64], [4.29, 1.94, 23.79], [1.93, 0.42, 24.62], [4.13, 4.13, 24.76], [0.55, 1.78, 25.98], [2.74, 2.78, 26.15], [0.4, 4.27, 26.96], [2.91, 0.57, 27.07], [1.74, 2.86, 28.34], [4.21, 1.93, 28.58], [1.68, 0.54, 29.1], [4.04, 4.28, 29.58], [3.89, 3.99, 42.82], [1.54, 3.99, 43.0], [3.89, 1.64, 40.66], [3.89, 3.98, 40.69], [3.89, 3.99, 38.4], [1.54, 3.99, 38.4], [3.89, 1.64, 36.12], [3.89, 3.99, 36.12], [3.89, 3.99, 33.86], [3.89, 1.63, 33.77], [3.86, 1.66, 31.49], [3.9, 3.96, 31.66], [1.54, 1.64, 42.82], [3.89, 1.63, 43.0], [1.54, 3.99, 40.66], [1.54, 1.63, 40.69], [1.54, 1.64, 38.4], [3.89, 1.64, 38.4], [1.54, 3.99, 36.12], [1.54, 1.64, 36.12], [1.54, 1.64, 33.88], [1.54, 3.99, 33.79], [1.54, 3.93, 31.51], [1.55, 1.69, 31.71]], "largest_force_eV_per_A": 0.048}, "notes_on_the_results": {"warnings": ["Alone, the slab of RuSi has states deep in its gap, as a face that isn't fully reconstructed does. Its bare levels, the dipole and the work may therefore be far from a real surface's, and so may the line-up where the crystals hardly bond.", "The Fermi level has reached r²SCAN's own valence band, whose carriers hold it back, so the barriers are less sure. The edges are read just behind the relaxed atoms."]}, "run_times": ["structure search with the learned potential PET-MAD and D3 (64 atoms): 110 s on 16 vCPUs (AMD EPYC).", "r²SCAN+rVV10 potentials and edges of a bulk crystal in our DFT code (8 atoms): 6 s on 16 vCPUs (AMD EPYC).", "HSE06 band edges of a bulk crystal in our DFT code (8 atoms): 9 s on 16 vCPUs (AMD EPYC).", "r²SCAN+rVV10 relaxation of a slab in our DFT code, 3 runs (24 to 64 atoms): 31 to 179 s each on 16 vCPUs (AMD EPYC).", "r²SCAN+rVV10 single point of a slab in our DFT code, 3 runs (24 to 64 atoms): 19 to 108 s each on 16 vCPUs (AMD EPYC)."]}